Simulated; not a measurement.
{"material": "P6₃/mmc Ti₃AlC₂(0001) on P6₃22 BaAl₂O₄(0001)", "family": "metals on semiconductors and insulators", "design": {"substrate": "BaAl2O4", "film": "Ti3AlC2", "fit": 1}, "method": "One abrupt interface between two stoichiometric slabs in vacuum, at 0 K, with the film strained to the substrate. Indices are on the axes of each space group's standard setting. Each crystal was relaxed beforehand in r²SCAN+rVV10 in VASP. The learned potential PET-MAD ranked its faces and endings, and with D3 chose the arrangement, and but for magnetic metals and some other magnets set the film's thinning and inner displacements and each slab's far face, which DFT holds as they are. r²SCAN+rVV10 in our DFT code (PAW, 480 eV, dipole correction) relaxed up to 6 Å on each side of the interface, and the same atoms of each slab alone, for up to three pairs of endings. The values are those of the pair with the highest work of separation less the cost of its two cuts, which is the potential's less what the bare slabs gain in DFT. Band edges are those of the unstrained bulk crystals in HSE06, plus any spin–orbit shift from r²SCAN in VASP, lined up by the atoms' potentials in each slab's middle, and followed to the interface along any field there.", "check_against_measurements": {"summary": "The barriers were compared with published measurements on 249 pairs, whatever face was measured and with a pair's two barriers related by its measured gap, and were 0.45 eV off for electrons and 0.53 for holes (root mean square), with the largest misses on wide gaps. Their differences between two substrates under one metal beat predicting none, though for electrons only narrowly without the gaps of over 5 eV, but those between two metals on one substrate didn't: they were 0.44 eV off against 0.38, though 70% of those measured at 0.2 eV or more had the right sign. The works were compared with those of 62 pairs, mostly from liquid drops on ceramics or glass and then raised by 28% (the median by which the solid metals' calculated surface energies exceed their liquids' measured surface tensions), and were 0.76 J/m² too high on average, most of all on nitrides, SiC and diamond, and their differences were worse than predicting none (1.04 against 0.54 J/m²). The dipole is unchecked. Where two metals' barriers were calculated to differ by 0.65 eV or more, the measured difference was typically a third of that, so a ranking of metals is the calculation's, and may not hold in real contacts. The 25 electron barriers that were calculated at 0.6 eV or less, with 1.5 eV or more for holes, were 0.5 eV too low on average. About a fifth of the library was added after this comparison: most of its magnets, ordered alloys and semimetals, every crystal of over 24 atoms, and those with Pr, Nd or a noble gas. Eleven electron barriers with those metals, seven of them Cr's, were then 0.77 eV off, or 0.43 without Cr on BN, which was 2.2 eV too low. Three more were stopped unfinished.", "properties": {"electron barrier": {"bar": "missed, with an error in a change of substrate of 0.63 eV, against a bar of 0.40 and 1.31 for predicting no change", "least_change_taken_as_resolved": "0.65 eV"}, "hole barrier": {"bar": "missed, with an error in a change of substrate of 0.80 eV, against a bar of 0.40 and 1.71 for predicting no change", "least_change_taken_as_resolved": "0.8 eV"}}, "failed": {"a barrier's change between two metals on one substrate": "an error of 0.44 eV, against a bar of 0.40 and 0.38 for predicting no change", "work of separation": "an error in a change of 1.04 J/m², against a bar of 0.45 and 0.54 for predicting no change"}}, "known_limit": "Against measurements of liquid metals on crystals with a gap, this method's works of separation did worse than predicting no change. They are those of ideal, clean faces, and can be many times the measured ones, above all on diamond, SiC and nitrides.", "warnings": ["Nothing tests how far the two crystals would react in time, or whether this interface could be grown. Other faces, endings or oxygen contents can give very different values."], "substrate": {"formula": "BaAl2O4", "space_group": "P6_322", "lattice_lengths_A": [5.183, 5.183, 8.867], "face": "(0001)", "cells_in_the_ending": 1, "outer_planes_before_relaxing": "Al, O₃ at 0.5 Å, Al at 1.0 Å, BaO at 2.7 Å", "on_the_relaxed_bare_face": "each element's outermost atom lies at a depth of 0.0 Å for Al, 0.2 Å for O and 2.4 Å for Ba", "hse06_gap_eV": 5.63, "r2scan_rvv10_gap_without_spin_orbit_coupling_eV": 4.43, "spin_orbit_coupling_included": true, "bare_ionisation_energy_eV": 7.17, "bare_electron_affinity_eV": 1.54}, "film": {"formula": "Ti3AlC2", "space_group": "P6_3/mmc", "lattice_lengths_A": [3.067, 3.067, 18.604], "face": "(0001)", "cells_in_the_ending": 1, "outer_planes_before_relaxing": "Ti, C at 1.1 Å, Ti at 2.4 Å", "on_the_relaxed_bare_face": "each element's outermost atom lies at a depth of 0.0 Å for Ti, 1.1 Å for C and 7.1 Å for Al", "note": "The lattice lengths are the unstrained crystal's, and the bare levels the strained film's.", "bare_work_function_eV": 4.86}, "fit": "3 cells of Ti₃AlC₂(0001) on 1 of BaAl₂O₄(0001), with [1-100] along [11-20], in 23.3 Å² and 71 atoms; the film is strained by −2.4% and −2.4% in the plane and +1.4% along its normal", "values": {"electron_barrier_eV": 0.82, "hole_barrier_eV": 4.81, "work_of_separation_J_per_m2": 2.26, "shortest_distance_across_A": 2.3, "interface_dipole_eV": 2.5}, "standard_errors": {}, "definitions": {"electron_barrier_eV": "The substrate's conduction edge less the Fermi level.", "hole_barrier_eV": "The Fermi level less the substrate's valence edge.", "work_of_separation_J_per_m2": "The energy to part the interface into two relaxed slabs, with the film still strained.", "shortest_distance_across_A": "The shortest distance between an atom of the substrate and one of the film.", "interface_dipole_eV": "How far joining raises the film's levels against the substrate's, from where a common vacuum level puts them."}, "search": ["the learned potential PET-MAD, with D3's dispersion, relaxed 64 placings of 4 pairs of endings, and has a work of separation of 3.00 J/m² for this one", "BaAl₂O₄ ends, before relaxing and in one cell of its face, in Al, O₃ at 0.5 Å, Al at 1.0 Å, BaO at 2.7 Å", "Ti₃AlC₂ ends, before relaxing and in one cell of its face, in Ti, C at 1.1 Å, Ti at 2.4 Å"], "other_endings": ["in the same DFT with Ti₃AlC₂ ending in Al, Ti at 2.3 Å, which ranks 0.67 J/m² behind: electron barrier 0.66 eV, hole barrier 4.97 eV, dipole +2.15 eV and work of separation 1.62 J/m², with a bare work function of 4.35 eV for Ti₃AlC₂ and Al–O nearest across (its joined cell's furthest atom, of O, moved 1.34 Å; less sure, for a rearranged joined cell)"], "bonding": "shortest distance across 2.30 Å (Ti–O, the film's atom first); contacts within 1.17 times their covalent radii and 0.7 Å of both atoms' shortest: Ti–O 12.9 per nm² at 2.30–2.32 Å, Ti–Al 12.9 per nm² at 2.63 Å", "structure": {"cell_A": [[5.183, 0.0, 0.0], [-2.592, 4.489, 0.0], [0.0, 0.0, 51.84]], "symbols": "Ba O Al O O O Al Ba O Al O O O Al Ba O Al O O O Al Ba O Al O O O Al Ba O Al O O O Al Al Ti C Ti C Ti Al Ti C Ti C Ti Al Ti C Ti C Ti Al Ti C Ti C Ti Al Ti C Ti C Ti Al Ti C Ti C Ti", "substrate_atoms": 35, "positions_from_the_learned_potential_A": [[2.59, 4.49, 6.78], [2.6, 1.5, 6.52], [2.59, 1.5, 8.25], [3.5, 2.91, 8.84], [0.91, 1.58, 8.83], [3.36, 0.01, 8.84], [-0.0, 2.99, 9.31], [5.18, 0.0, 11.05], [0.0, 2.99, 11.05], [-0.0, 2.99, 12.8], [1.82, 0.0, 13.27], [-0.91, 1.58, 13.27], [1.68, 2.91, 13.27], [2.59, 1.5, 13.75], [0.0, 0.0, 15.49], [2.59, 1.5, 15.49], [2.59, 1.5, 17.23], [-1.68, 2.91, 17.71], [0.91, 1.58, 17.71], [3.36, 0.0, 17.71], [-0.0, 2.99, 18.18], [0.0, 0.0, 19.92], [-0.0, 2.99, 19.92], [-0.0, 2.99, 21.66], [1.82, 0.0, 22.14], [-0.91, 1.58, 22.14], [1.68, 2.91, 22.14], [2.59, 1.5, 22.6], [2.59, 4.49, 24.28], [2.6, 1.5, 24.35], [2.59, 1.5, 26.08], [3.46, 2.93, 26.58], [0.9, 1.54, 26.57], [3.39, 0.02, 26.57], [-0.01, 2.99, 26.89], [5.18, 0.0, 45.32], [0.86, 4.48, 43.06], [1.72, 2.99, 41.94], [2.59, 4.48, 40.64], [0.86, 4.48, 39.34], [1.73, 2.99, 38.23], [2.59, 4.49, 35.94], [1.72, 2.99, 33.64], [0.86, 4.49, 32.54], [2.59, 4.49, 31.23], [1.72, 2.99, 29.93], [0.85, 4.48, 28.85], [2.59, 1.5, 45.32], [0.86, 1.49, 43.06], [-0.87, 4.48, 41.94], [2.59, 1.49, 40.64], [0.86, 1.49, 39.34], [-0.86, 4.48, 38.23], [2.59, 1.49, 35.94], [-0.87, 4.49, 33.64], [0.86, 1.49, 32.54], [2.59, 1.5, 31.23], [-0.87, 4.48, 29.93], [0.86, 1.51, 28.85], [-0.0, 2.99, 45.32], [3.45, 2.99, 43.06], [4.31, 1.49, 41.94], [-0.0, 2.98, 40.64], [3.45, 2.99, 39.34], [4.32, 1.49, 38.23], [-0.0, 2.99, 35.94], [4.32, 1.49, 33.64], [3.45, 2.99, 32.54], [-0.0, 2.99, 31.24], [-0.86, 1.5, 29.93], [-1.72, 2.98, 28.85]], "relaxed_positions_A": [[2.59, 4.49, 6.78], [2.6, 1.5, 6.52], [2.59, 1.5, 8.25], [3.5, 2.91, 8.84], [0.91, 1.58, 8.83], [3.36, 0.01, 8.84], [-0.0, 2.99, 9.31], [5.18, 0.0, 11.05], [0.0, 2.99, 11.05], [0.0, 2.99, 12.8], [1.82, 0.0, 13.27], [-0.91, 1.58, 13.27], [1.68, 2.91, 13.27], [2.59, 1.5, 13.75], [0.0, 0.0, 15.49], [2.59, 1.5, 15.49], [2.59, 1.5, 17.23], [-1.68, 2.91, 17.71], [0.91, 1.58, 17.71], [3.36, 0.0, 17.71], [0.0, 2.99, 18.18], [0.0, 0.0, 19.92], [0.0, 2.99, 19.92], [0.0, 2.99, 21.66], [1.82, 0.0, 22.14], [-0.91, 1.58, 22.14], [1.68, 2.91, 22.14], [2.59, 1.5, 22.64], [2.59, 4.49, 24.31], [2.59, 1.5, 24.38], [2.59, 1.49, 26.16], [3.47, 2.98, 26.5], [0.86, 1.51, 26.5], [3.44, -0.01, 26.49], [0.0, 2.99, 26.82], [5.19, 0.0, 45.28], [0.86, 4.49, 43.02], [1.73, 2.99, 41.9], [2.59, 4.48, 40.6], [0.87, 4.49, 39.3], [1.73, 2.99, 38.19], [2.59, 4.49, 35.9], [1.73, 2.99, 33.6], [0.86, 4.49, 32.5], [2.59, 4.49, 31.19], [1.72, 3.0, 29.89], [0.82, 4.51, 28.81], [2.59, 1.5, 45.28], [0.86, 1.49, 43.02], [-0.86, 4.49, 41.9], [2.59, 1.49, 40.6], [0.87, 1.49, 39.3], [-0.86, 4.49, 38.19], [2.59, 1.5, 35.9], [-0.86, 4.49, 33.6], [0.86, 1.49, 32.5], [2.59, 1.49, 31.22], [-0.87, 4.48, 29.89], [0.9, 1.52, 28.81], [0.0, 2.99, 45.28], [3.46, 2.99, 43.02], [4.32, 1.49, 41.9], [0.0, 2.99, 40.6], [3.46, 2.99, 39.3], [4.32, 1.49, 38.19], [0.0, 2.99, 35.9], [4.32, 1.5, 33.6], [3.45, 2.99, 32.5], [-0.0, 2.99, 31.21], [-0.85, 1.49, 29.89], [-1.73, 2.94, 28.81]], "largest_force_eV_per_A": 0.025}, "run_times": ["structure search with the learned potential PET-MAD and D3 (71 atoms): 209 s on 16 vCPUs (AMD EPYC).", "r²SCAN+rVV10 potentials and edges of a bulk crystal in our DFT code (14 atoms): 6 s on 16 vCPUs (AMD EPYC).", "HSE06 band edges of a bulk crystal in our DFT code (14 atoms): 11 s on 16 vCPUs (AMD EPYC).", "r²SCAN+rVV10 relaxation of a slab in our DFT code, 4 runs (35 to 71 atoms): 39 to 169 s each on 16 vCPUs (AMD EPYC).", "r²SCAN+rVV10 single point of a slab in our DFT code, 5 runs (35 to 71 atoms): 39 to 261 s each on 16 vCPUs (AMD EPYC, Intel Xeon).", "r²SCAN+rVV10 relaxation of a slab in our DFT code (71 atoms): 388 s on 16 vCPUs (AMD EPYC)."]}